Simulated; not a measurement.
{"property": "ideal shear strength", "host": "Cu3Sn", "host_structure": "D0a", "load": "shear on (0 0 1) along [0 1 0]", "series": ["Ideal strengths of D0a Cu3Sn", "The ideal strength of D0a crystals in shear on (0 0 1) along [0 1 0]"], "definition": "The crystal's (0 0 1) planes, whose normal is z, are sheared evenly towards [0 1 0], which is x, with its atoms and the other five stresses relaxed. The ideal strength is the first peak of the true stress against the engineering strain, along a path that keeps the cell's periodicity and the symmetry that the load leaves. It is an upper bound for a crystal with no defects, and real ones usually fail far below it.", "method": "r²SCAN, PBEsol and RPBE each relaxed the crystal and followed its own path, in VASP 6.6.1 (a patched build), in a cell of 8 atoms with 864 k-points and Methfessel–Paxton smearing of 0.2 eV. All values are from plane waves to 600 eV and the PAW datasets Cu_GW and Sn_d_GW. Stresses were corrected for the basis's Pulay stress. An optimiser of ours relaxed whatever the load's symmetry leaves free, until what was left should change the stress by about 1% or 0.02 GPa, though a point, even the peak, can be some 6% high where the crystal is about to give way. The highest point was then nudged, within that symmetry, and relaxed again more tightly. A fall of under 2% or 0.12 GPa isn't counted as a peak. The peak is the highest calculated point, so its strain can be off by half a step, and its stress can be about 2% low. The runs had no spin. r²SCAN's path was tested near its highest stress, and further back if it was unstable there. The test took the phonons by finite displacements (Phonopy), at the 2 wavevectors of a supercell of 16 atoms with 160 k-points, and long waves in every direction from the elastic constants under that stress. It misses instabilities at other wavevectors, and any that has healed by that strain. Wavevectors are in the conventional cell's reciprocal vectors. There is no spin–orbit coupling, zero-point motion or temperature.", "known_errors": "On the cases calculated so far, the main method missed its check against published measurements, most of them taken from abstracts or at second hand: a crystal's lowest limit in shear differed from the stress at an indenter's first pop-in by 38% (1.9 GPa) at the median of 22 crystals, and was the higher in 12, and the order was right in 83% of the pairs whose measurements differ by over 30%. In a sample of cases, a finer k-mesh with less smearing moved most peaks by under 1%, but several metals' by up to 7%. Where a curve pauses, the mesh can also decide whether that pause counts as the first peak, and so change the value severalfold. Single points in a second code, our DFT code, on the same structures gave most peak stresses within 2%, and all over 1 GPa within 6%. A metal's first slope is less certain than its peak. ", "peak_stress_GPa": {"r2SCAN": 5.54, "PBEsol": 5.59, "RPBE": 4.22}, "agreement": "The methods span 1.37 GPa, or 27% of their mean size.", "strain_at_the_peak_percent": {"r2SCAN": 12.8, "PBEsol": 12.2, "RPBE": 12.2}, "how_the_path_ends": {"r2SCAN, PBEsol and RPBE": "The stress passes through a smooth peak."}, "earlier_instability": "In r²SCAN no tested phonon or long wave is clearly unstable at a strain of 12.2%, where the stress is 99% of its highest.", "peak_stress_over_modulus_under_this_load_r2SCAN": 0.096, "unstrained_crystal": {"space_group": "Pmmn (59)", "conventional_cell_to_which_the_indices_refer": {"r2SCAN": {"a_ang": 5.471, "b_ang": 4.285, "c_ang": 4.781}, "PBEsol": {"a_ang": 5.437, "b_ang": 4.263, "c_ang": 4.765}, "RPBE": {"a_ang": 5.606, "b_ang": 4.384, "c_ang": 4.918}}, "modulus_under_this_load_from_the_elastic_constants_r2SCAN_GPa": 58, "the_same_from_a_parabola_through_the_path's_first_three_points_r2SCAN_GPa": 59, "structure_r2SCAN": {"cell_ang": [[4.285, 0.0, 0.0], [0.0, -5.471, 0.0], [0.0, 0.0, -4.781]], "atoms_ang": ["Cu 2.142 0.000 -3.351", "Cu 0.000 -2.735 -1.430", "Cu 0.000 -1.351 -4.040", "Cu 0.000 -4.120 -4.040", "Cu 2.142 -1.385 -0.742", "Cu 2.142 -4.086 -0.742", "Sn 0.000 0.000 -1.635", "Sn 2.142 -2.735 -3.146"]}}, "path_r2SCAN": {"columns": ["strain_percent", "stress_GPa", "energy_meV_per_atom", "volume_change_percent", "strain_along_z_percent", "the_Cu–Cu_bond_that_stretches_most_ang"], "rows": ["0.0 | 0.0 | 0.0 | 0.0 | 0.0 | 2.606", "1.4 | 0.8 | 0.5 | 0.0 | 0.0 | 2.625", "3.5 | 1.94 | 3.0 | 0.1 | -0.1 | 2.658", "7.0 | 3.68 | 11.6 | 0.2 | -0.2 | 2.728", "10.5 | 5.08 | 25.0 | 0.6 | -0.3 | 2.827", "12.2 | 5.51 | 33.0 | 0.8 | -0.5 | 2.886", "12.8 | 5.54 | 35.8 | 0.8 | -0.7 | 2.913", "14.0 | 5.43 | 41.2 | 1.0 | -0.8 | 2.964", "17.5 | -0.63 | 48.1 | 0.3 | -7.2 | 3.49"]}, "tests_of_stability_r2SCAN": {"columns": ["strain_percent", "lowest_phonon", "stiffness_of_the_softest_long_wave_GPa"], "rows": ["12.2 | 1.68 THz at q = (0.5, 0.5, 0.5) | 2.4"]}, "path_PBEsol_strain_percent_and_stress_GPa": "0.0 0.0; 1.4 0.81; 3.5 1.96; 7.0 3.73; 10.5 5.19; 12.2 5.59; 14.0 5.44", "path_RPBE_strain_percent_and_stress_GPa": "0.0 0.0; 1.4 0.62; 3.5 1.52; 7.0 2.89; 10.5 3.95; 12.2 4.22; 14.0 4.07", "at_the_highest_stress_r2SCAN": {"space_group": "P2_1/m (11)", "stresses_xx_yy_zz_yz_xz_xy_GPa_tension_positive": [0.0, 0.01, -0.01, 0.0, 5.54, 0.0], "bonds_in_the_cell_with_their_lengths_unstrained_and_here_ang": ["2 Cu–Cu: 2.61 to 2.91", "2 Cu–Sn: 2.74 to 3.00", "4 Cu–Cu: 2.62 to 2.68", "4 Cu–Sn: 2.70 to 2.76", "4 Cu–Sn: 2.73 to 2.75", "4 Cu–Cu: 2.58 to 2.59", "4 Cu–Cu: 2.95 to 2.95", "5 more sets", "4 Cu–Sn: 2.70 to 2.64", "2 Cu–Sn: 2.74 to 2.67", "2 Cu–Cu: 2.61 to 2.50"], "structure": {"cell_ang": [[4.36, 0.0, 0.0], [0.0, -5.458, 0.0], [-0.614, 0.0, -4.749]], "atoms_ang": ["Cu 1.763 0.000 -3.382", "Cu -0.197 -2.729 -1.367", "Cu -0.485 -1.344 -3.953", "Cu -0.485 -4.113 -3.953", "Cu 2.051 -1.384 -0.796", "Cu 2.051 -4.073 -0.796", "Sn -0.201 0.000 -1.578", "Sn 1.767 -2.729 -3.171"]}}, "run_times": ["r²SCAN relaxation of the crystal, in VASP (8 atoms): 1,254 s on 32 vCPUs (AMD EPYC).", "r²SCAN relaxations along the path, in VASP, 3 runs (8 atoms): 697 to 3,284 s each on 32 vCPUs (AMD EPYC).", "r²SCAN phonons and stiffness of the unstrained crystal, in VASP (32 atoms): 18,027 s on 32 vCPUs (AMD EPYC).", "r²SCAN phonons and stiffness of the strained crystal, in VASP (16 atoms): 13,788 s on 32 vCPUs (AMD EPYC).", "PBEsol relaxation of the crystal, in VASP (8 atoms): 217 s on 32 vCPUs (AMD EPYC).", "PBEsol relaxations along the path, in VASP, 2 runs (8 atoms): 417 to 1,331 s each on 32 vCPUs (AMD EPYC).", "RPBE relaxation of the crystal, in VASP (8 atoms): 342 s on 32 vCPUs (AMD EPYC).", "RPBE relaxations along the path, in VASP, 2 runs (8 atoms): 614 to 1,407 s each on 32 vCPUs (AMD EPYC)."]}